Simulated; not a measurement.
{"formula": "K(O2)4", "space_group": "P1", "property": "magnetocrystalline anisotropy and orbital moments", "method": {"name": "r²SCAN with spin–orbit coupling, in the projected form, by second variation, without the spins' canting", "program": "dft", "known_error": "Our tests hardly cover such a crystal, and so don't give its error. r²SCAN has no unique form for spins that can tilt. On 60 random magnets with small cells, in the DFT code but with older PAW data and coarser k-meshes, the spin–orbit part in its multicollinear form, which we trust less, differed from the projected form's by a median of 21%, and had the other sign for 6."}, "notes": ["These values belong to the calculated collinear order, which may well not be the real one, and another order would have others.", "The remaining notes are on the crystal's structure and ground state.", "A non-collinear magnetic order, of which none was calculated, may be lower.", "Where the moments lie on non-metals, the gap in r²SCAN+rVV10 can be far narrower than a hybrid functional's.", "r²SCAN+rVV10 can choose the wrong magnetic order, or give one to a crystal that really has none."], "caution": "Some of these results are doubtful; see the notes after them.", "values": {"anisotropy_constant_MJ_per_m3": 0.01, "anisotropy_energy_meV_per_magnetic_atom": 0.0011, "easy_axis": "[−0.90 −0.42 1]", "hard_axis": "[1 −0.54 0.71]", "direction_is_clear_of_the_known_error": false, "spin_magnetisation_T": 0.25}, "structure": {"cell": {"a": 5.247, "b": 5.478, "c": 5.48, "alpha": 90.36, "beta": 105.13, "gamma": 113.7}, "sites": [["K", "1a", 0, 0, 0], ["O", "1a", 0.0076, 0.5756, 0.2992], ["O", "1a", 0.1746, 0.4848, 0.4103], ["O", "1a", 0.2762, 0.0077, 0.6249], ["O", "1a", 0.4386, 0.9079, 0.7439], ["O", "1a", 0.5594, 0.1016, 0.2644], ["O", "1a", 0.7264, 0.005, 0.3822], ["O", "1a", 0.7428, 0.5084, 0.6662], ["O", "1a", 0.9191, 0.428, 0.7923]], "relaxed_in": "r²SCAN+rVV10", "starting_structure": "a guess, made by putting other elements into another crystal's structure, and relaxing or resizing it with learned potentials"}, "ground_state": {"method": "r²SCAN+rVV10", "program": "dft", "energy_above_hull_meV_per_atom": 17, "magnetic_order": "ferrimagnetic", "kind_of_order_is_decided_in_this_method": false}, "notes_on_the_results": {"notes": ["In the calculated order, spins are parallel out to 1.24 Å, and opposed in all of the O2–O4 pairs at 2.58 Å and in all of the O1–O3 pairs at 2.59 Å. An element's sites are numbered as they come in the structure. The real crystal's pattern can be another.", "These values may be far off, even in sign, since it is an insulator in which O's moment isn't that of a d shell.", "Spin–orbit coupling is added to the collinear state by second variation. In r²SCAN the spin moments within atomic spheres are O7 0.52, O2 −0.54, O8 0.49, O1 −0.53, O4 0.49, O5 0.49, O3 0.48, O6 0.48 μB. Without spin–orbit coupling, and on a rough k-mesh, the gap is about 0.3 eV.", "The easiest direction comes out as [−0.90 −0.42 1]. Spins along [0.69 1 0.58] cost 0.0011 meV per magnetic atom more, and along [1 −0.54 0.71], the hardest, 0.0245. The barrier between the first two is K = 0.0100 MJ/m³, to within about 0.0043 from the k-points and their smearing. K is less than semilocal functionals usually miss by in an insulator, so which direction is easier isn't settled.", "In meV per magnetic atom, the energy along [0.69 1 0.58] less that along [−0.90 −0.42 1] is made of +0.0000 from spin–orbit coupling in second variation and +0.0011 from the dipolar fields between the atoms (without a sample's shape). Half the change in each element's spin–orbit energy is K +0.0000, O +0.0000. That splits what two elements cause together equally between them, and would add up to the first part if second order were exact.", "Orbital moments projected on orthogonalised (Löwdin) atomic orbitals are all under 0.002 μB.", "The anisotropy field 2|K|/M would be 0.099 T and the hardness 0.44, but no field, magnetic hardness or energy product is given as a value, since K's sign isn't settled.", "The dipolar part is summed over the spin density of the run without spin–orbit coupling. It leaves out each atom's field on itself, taking an atom to be all the points that lie nearest to it. With touching spheres as the atoms, it would be +0.0008 meV per magnetic atom, in place of +0.0011.", "In its projected form, r²SCAN sees the spin density only along the direction that is being tested, so a tilt of the spins away from that direction has no exchange field. Symmetry lets the spins cant when they lie along some of these directions. The projected form leaves out the energy of that canting, which can exceed the whole anisotropy, and reverse its sign. Second variation in the multicollinear form, which includes canting but can also give an ion a false anisotropy, above all one of spin ½, would make the whole energy along [0.69 1 0.58] less that along [−0.90 −0.42 1] +0.0010 meV per magnetic atom, in place of +0.0011.", "The finest k-mesh has 960 points, with a smearing of 0.05 eV. The directions are compared by their free energies at that smearing. The PAW data and the cutoff, of 594 eV, are the defaults of the DFT code.", "The anisotropy is for 0 K, and includes the dipolar energy. The anisotropy belongs to the distorted crystal, and can be quite different in space group C2/m, with which the relaxation began.", "The remaining notes are on the crystal's structure and ground state.", "The crystal's relaxation began in space group C2/m with 9 atoms in the primitive cell, and didn't keep that symmetry.", "Started from a learned potential's guess instead, DFT relaxes the crystal into another form, with space group Cmmm and 14.21 Å³ per atom, which is 14 meV per atom lower, and which the energy above the hull doesn't count."]}, "run_times": {"this_property": ["r²SCAN single point (9 atoms, 120 k-points, spin-polarised): 30 s on 4 vCPUs (Intel Xeon).", "NumPy and SciPy, dipolar sum over the spin density: 6 s on 4 vCPUs (Intel Xeon).", "r²SCAN single point with force-theorem magnetic anisotropy, continued from the converged state, 2 runs (9 atoms, 120 k-points, 960-point k-mesh for the non-self-consistent bands, spin-polarised): 3.6 to 5.2 min each on 4 vCPUs (Intel Xeon).", "Together these used 37 vCPU-minutes."]}}